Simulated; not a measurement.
{"material": "Pm-3m K₃OI(100) on P6₃mc GaN(11-20)", "family": "junctions of semiconductors and insulators", "design": {"substrate": "GaN", "film": "K3OI", "fit": 1}, "method": "One abrupt interface between two stoichiometric slabs in vacuum, at 0 K, with the film strained to the substrate. Indices are on the axes of each space group's standard setting. Each crystal was relaxed beforehand in r²SCAN+rVV10 in VASP. The learned potential PET-MAD ranked its faces and endings, and with D3 chose the arrangement, and but for magnetic metals and some other magnets set the film's thinning and inner displacements and each slab's far face, which DFT holds as they are. r²SCAN+rVV10 in our DFT code (PAW, 480 eV, dipole correction) relaxed up to 6 Å on each side of the interface, and the same atoms of each slab alone, for up to three pairs of endings. The values are those of the pair with the highest work of separation less the cost of its two cuts, which is the potential's less what the bare slabs gain in DFT. Band edges are those of the unstrained bulk crystals in HSE06, plus any spin–orbit shift from r²SCAN in VASP, lined up by the atoms' potentials in each slab's middle, and followed to the interface along any field there.", "check_against_measurements": {"summary": "The valence offsets were compared with published measurements on 103 pairs, whatever face was measured, and the conduction offsets on 40, many of them derived from measured gaps. They were 0.91 and 0.93 eV off (root mean square). Half of the valence offsets were within 0.38 eV, but 19 missed by over 1 eV, and the worst by 3.9 eV. Sorted afterwards, those with a face that is said to be made neutral by a partly filled plane, or with a warning of a field, did no better than predicting no change, and those with a gap of over 6 eV were about 1.2 eV off. The work and the dipole are unchecked. About a fifth of the library was added after this comparison: most of its magnets, ordered alloys and semimetals, every crystal of over 24 atoms, and those with Pr, Nd or a noble gas.", "properties": {"valence offset": {"bar": "missed, with a mean error in a change of 0.92 eV, against a bar of 0.35 and 1.76 for predicting no change", "least_change_taken_as_resolved": "0.95 eV"}, "conduction offset": {"bar": "missed, with a mean error in a change of 0.70 eV, against a bar of 0.35 and 1.42 for predicting no change", "least_change_taken_as_resolved": "0.95 eV"}}}, "warnings": ["Nothing tests how far the two crystals would react in time, or whether this interface could be grown. Other faces, endings or oxygen contents can give very different values."], "substrate": {"formula": "GaN", "space_group": "P6_3mc", "lattice_lengths_A": [3.182, 3.182, 5.183], "face": "(11-20)", "cells_in_the_ending": 1, "outer_planes_before_relaxing": "Ga₂N₂, Ga₂N₂ at 1.6 Å", "on_the_relaxed_bare_face": "each element's outermost atom lies at a depth of 0.0 Å for N and 0.2 Å for Ga", "hse06_gap_eV": 3.2, "r2scan_rvv10_gap_without_spin_orbit_coupling_eV": 2.32, "spin_orbit_coupling_included": true, "bare_ionisation_energy_eV": 6.62, "bare_electron_affinity_eV": 3.43}, "film": {"formula": "K3OI", "space_group": "Pm-3m", "lattice_lengths_A": [5.258, 5.258, 5.258], "face": "(100)", "cells_in_the_ending": 1, "outer_planes_before_relaxing": "K₂O, KI at 2.6 Å", "on_the_relaxed_bare_face": "each element's outermost atom lies at a depth of 0.0 Å for K, 0.3 Å for O and 2.8 Å for I", "note": "The lattice lengths are the unstrained crystal's, and the bare levels the strained film's.", "hse06_gap_eV": 2.36, "r2scan_rvv10_gap_without_spin_orbit_coupling_eV": 1.57, "spin_orbit_coupling_included": true, "bare_ionisation_energy_eV": 3.24, "bare_electron_affinity_eV": 0.89}, "fit": "1 cell of K₃OI(100) on 1 of GaN(11-20), with [001] along [0001], in 28.6 Å² and 68 atoms; the film is strained by +4.8% and −1.4% in the plane and −0.4% along its normal", "values": {"valence_offset_eV": -0.61, "conduction_offset_eV": -1.45, "work_of_separation_J_per_m2": 1.69, "shortest_distance_across_A": 1.91, "interface_dipole_eV": -3.99, "alignment": "staggered (type II), with the lower conduction edge in K₃OI and the higher valence edge in GaN"}, "standard_errors": {}, "definitions": {"valence_offset_eV": "The film's valence edge less the substrate's.", "conduction_offset_eV": "The film's conduction edge less the substrate's.", "work_of_separation_J_per_m2": "The energy to part the interface into two relaxed slabs, with the film still strained.", "shortest_distance_across_A": "The shortest distance between an atom of the substrate and one of the film.", "interface_dipole_eV": "How far joining raises the film's levels against the substrate's, from where a common vacuum level puts them."}, "search": ["the learned potential PET-MAD, with D3's dispersion, relaxed 32 placings of 2 pairs of endings, and has a work of separation of 1.72 J/m² for this one", "GaN ends, before relaxing and in one cell of its face, in Ga₂N₂, Ga₂N₂ at 1.6 Å", "K₃OI ends, before relaxing and in one cell of its face, in K₂O, KI at 2.6 Å"], "other_endings": ["in the same DFT with K₃OI ending in KI, K₂O at 2.6 Å, which ranks 1.29 J/m² behind: valence offset +1.74 eV, conduction offset +0.90 eV, dipole −1.24 eV and work of separation 0.40 J/m², with a bare ionisation energy of 3.64 eV for K₃OI and I–Ga nearest across (its joined cell's furthest atom, of Ga, moved 0.41 Å)"], "bonding": "shortest distance across 1.91 Å (O–Ga, the film's atom first); contacts within 1.17 times their covalent radii and 0.7 Å of both atoms' shortest: O–Ga 3.5 per nm² at 1.91 Å, K–N 7.0 per nm² at 2.49 Å", "structure": {"cell_A": [[5.183, 0.0, 0.0], [0.0, 5.512, 0.0], [0.0, 0.0, 51.2]], "symbols": "Ga Ga N N Ga Ga N N Ga Ga N N Ga Ga N N Ga Ga N N Ga Ga N N Ga Ga N N Ga Ga N N Ga Ga N N Ga Ga N N Ga Ga N N Ga Ga N N K I K K O K I K K O K I K K O K I K K O", "substrate_atoms": 48, "positions_from_the_learned_potential_A": [[5.06, 0.73, 6.96], [2.46, 4.78, 6.95], [3.25, 0.93, 6.73], [0.66, 4.57, 6.73], [5.18, 3.65, 8.28], [2.59, 1.86, 8.28], [3.23, 3.68, 8.31], [0.64, 1.84, 8.31], [5.18, 0.91, 9.93], [2.59, 4.6, 9.93], [3.22, 0.93, 9.9], [0.63, 4.58, 9.9], [5.18, 3.67, 11.5], [2.59, 1.84, 11.5], [3.23, 3.67, 11.5], [0.64, 1.84, 11.5], [5.18, 0.92, 13.09], [2.59, 4.59, 13.09], [3.23, 0.92, 13.09], [0.64, 4.59, 13.09], [5.18, 3.67, 14.68], [2.59, 1.84, 14.68], [3.23, 3.67, 14.68], [0.64, 1.84, 14.68], [5.18, 0.92, 16.27], [2.59, 4.59, 16.27], [3.23, 0.92, 16.27], [0.64, 4.59, 16.27], [5.18, 3.67, 17.86], [2.59, 1.84, 17.86], [3.23, 3.67, 17.86], [0.64, 1.84, 17.86], [5.18, 0.92, 19.45], [2.6, 4.6, 19.45], [3.22, 0.92, 19.47], [0.64, 4.6, 19.43], [5.18, 3.67, 20.97], [2.59, 1.83, 21.09], [3.23, 3.67, 21.03], [0.63, 1.83, 21.02], [5.17, 0.91, 22.63], [2.6, 4.59, 22.66], [3.22, 0.91, 22.71], [0.66, 4.62, 22.57], [5.05, 3.47, 23.85], [2.56, 1.84, 24.37], [3.26, 3.65, 24.18], [0.67, 1.86, 24.13], [2.59, 1.28, 44.47], [5.18, 4.03, 44.36], [2.59, 4.04, 41.9], [5.18, 1.27, 41.9], [2.59, 1.28, 41.96], [2.59, 1.28, 39.32], [5.18, 4.03, 39.32], [2.59, 4.03, 36.7], [5.18, 1.27, 36.7], [2.59, 1.28, 36.7], [2.59, 1.28, 34.09], [5.18, 4.03, 34.09], [2.59, 4.03, 31.47], [5.18, 1.27, 31.47], [2.59, 1.28, 31.47], [2.62, 1.35, 28.84], [5.16, 4.0, 28.99], [2.52, 4.18, 26.49], [0.05, 0.97, 26.38], [2.73, 1.35, 26.2]], "relaxed_positions_A": [[5.06, 0.73, 6.96], [2.46, 4.78, 6.95], [3.25, 0.93, 6.73], [0.66, 4.57, 6.73], [5.18, 3.65, 8.28], [2.59, 1.86, 8.28], [3.23, 3.68, 8.31], [0.64, 1.84, 8.31], [5.18, 0.91, 9.93], [2.59, 4.6, 9.93], [3.22, 0.93, 9.9], [0.63, 4.58, 9.9], [5.18, 3.67, 11.5], [2.59, 1.84, 11.5], [3.23, 3.67, 11.5], [0.64, 1.84, 11.5], [5.18, 0.92, 13.09], [2.59, 4.59, 13.09], [3.23, 0.92, 13.09], [0.64, 4.59, 13.09], [5.18, 3.67, 14.68], [2.59, 1.84, 14.68], [3.23, 3.67, 14.68], [0.64, 1.84, 14.68], [5.18, 0.92, 16.27], [2.59, 4.59, 16.27], [3.23, 0.92, 16.27], [0.64, 4.59, 16.27], [5.18, 3.67, 17.86], [2.59, 1.84, 17.86], [3.23, 3.67, 17.86], [0.64, 1.84, 17.86], [5.18, 0.92, 19.45], [2.6, 4.6, 19.45], [3.23, 0.92, 19.47], [0.65, 4.61, 19.43], [5.18, 3.67, 20.98], [2.59, 1.83, 21.09], [3.23, 3.68, 21.04], [0.63, 1.84, 21.02], [5.17, 0.91, 22.63], [2.6, 4.6, 22.66], [3.23, 0.91, 22.71], [0.66, 4.62, 22.58], [5.05, 3.47, 23.85], [2.56, 1.83, 24.36], [3.26, 3.64, 24.18], [0.67, 1.86, 24.14], [2.59, 1.29, 44.48], [5.18, 4.04, 44.36], [2.6, 4.05, 41.91], [5.19, 1.28, 41.9], [2.59, 1.28, 41.97], [2.59, 1.28, 39.33], [5.18, 4.04, 39.33], [2.59, 4.04, 36.71], [5.18, 1.28, 36.71], [2.59, 1.28, 36.71], [2.59, 1.28, 34.09], [5.18, 4.04, 34.09], [2.59, 4.04, 31.47], [5.18, 1.28, 31.47], [2.59, 1.28, 31.47], [2.62, 1.35, 28.85], [5.16, 4.0, 29.01], [2.51, 4.16, 26.49], [0.04, 0.95, 26.38], [2.73, 1.33, 26.2]], "largest_force_eV_per_A": 0.019}, "run_times": ["structure search with the learned potential PET-MAD and D3 (68 atoms): 146 s on 16 vCPUs (Intel Xeon).", "r²SCAN+rVV10 potentials and edges of a bulk crystal in our DFT code, 2 runs (4 to 5 atoms): 6 to 9 s each on 16 vCPUs (AMD EPYC, Intel Xeon).", "HSE06 band edges of a bulk crystal in our DFT code, 2 runs (4 to 5 atoms): 9 to 16 s each on 16 vCPUs (Intel Xeon).", "r²SCAN+rVV10 relaxation of a slab in our DFT code, 5 runs (20 to 68 atoms): 44 to 209 s each on 16 vCPUs (AMD EPYC, Intel Xeon).", "r²SCAN+rVV10 single point of a slab in our DFT code, 5 runs (20 to 68 atoms): 16 to 103 s each on 16 vCPUs (AMD EPYC, Intel Xeon)."]}